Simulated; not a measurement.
{"formula": "IBr2", "space_group": "P-1", "property": "orbital make-up of the electronic states", "method": {"name": "r²SCAN+rVV10, with Löwdin's projections of the states", "program": "our DFT code", "known_error": "In our tests on 61 crystals, our DFT code and VASP agreed within 0.05 eV on a centre and 1 point on a share nine times in ten, but another choice of orbitals often changes a share by 10 to 60% of itself, and typically moves a centre by 0.1 eV, or by 0.3 for an early metal's d and 0.7 for a metal's p."}, "notes": ["Our DFT code projects the states on free atoms' orbitals, made orthogonal by Löwdin's method, and our own script averages over energy, so counts and shares are approximate.", "A shell's centre is the mean energy of the middle 80% of its filled states, over all its element's atoms, and its marks are the means around their 10% and 90% points. Its count includes its share of the bonds, so a formally empty shell has one too.", "Energies are from the valence-band top, and states are counted down to −17 eV. A shell may have gaps between its marks, so its centre is a mean and needn't be a level. Weight in a distant band can pull a mark far out, and the centre too.", "The shares of the highest filled and the lowest empty state are means over any states that are degenerate with them. Those within 0.3 eV can differ, since a flatter band nearby can outweigh that state.", "The rest of the states lies in shells that aren't named, such as most elements' outer s, or in no orbital, as between the atoms.", "These states are calculated without spin–orbit coupling, which would split Br 4p and I 5p.", "The remaining notes are on the crystal's structure and ground state.", "With spin–orbit coupling a gap in r²SCAN+rVV10 is usually too narrow, so it needn't be nearer the real one than the gap without."], "caution": "The crystal's structure or ground state is in some doubt; see the notes after the results.", "structure": {"cell": {"a": 7.717, "b": 7.75, "c": 7.799, "alpha": 91.64, "beta": 106.91, "gamma": 99.9}, "sites": [["I", "2i", 0.0372, 0.4498, 0.2628], ["I", "2i", 0.4446, 0.7786, 0.1709], ["Br", "2i", 0.1116, 0.8754, 0.8547], ["Br", "2i", 0.22, 0.8033, 0.3927], ["Br", "2i", 0.3121, 0.3223, 0.5607], ["Br", "2i", 0.3749, 0.2673, 0.0558]], "relaxed_in": "r²SCAN+rVV10", "starting_structure": "a guess, made by putting other elements into another crystal's structure, and relaxing or resizing it with learned potentials"}, "values": {"filled_shells": {"I 5p": {"electrons_per_atom": 4.5, "centre_eV": -2.8, "lower_mark_eV": -5.9, "upper_mark_eV": -0.3}, "Br 4p": {"electrons_per_atom": 5.2, "centre_eV": -1.96, "lower_mark_eV": -4.7, "upper_mark_eV": -0.6}}, "shares_within_0.3_eV_of_the_valence_band_top_percent": {"I 5p": 51, "Br 4p": 48, "the rest": 1}, "shares_within_0.3_eV_of_the_conduction_band_bottom_percent": {"I 5p": 49, "Br 4p": 47, "the rest": 4}, "shares_of_the_highest_filled_state_percent": {"I 5p": 58, "Br 4p": 41, "the rest": 1}, "shares_of_the_lowest_empty_state_percent": {"I 5p": 48, "Br 4p": 47, "the rest": 5}}, "ground_state": {"method": "r²SCAN+rVV10", "program": "our DFT code", "energy_above_hull_meV_per_atom": 5, "magnetic_order": "none"}, "notes_on_the_results": {"notes": ["The remaining notes are on the crystal's structure and ground state.", "Learned potentials relaxed some other structures of this formula and put them higher, and DFT didn't calculate them, so one may still be lower.", "In our tests on crystals of molecules, so narrow a gap in r²SCAN+rVV10 was typically 25 to 40% narrower than HSE06's, which may itself be too narrow."]}, "run_times": {"this_property": ["Our DFT code, r²SCAN+rVV10 single point with density of states (12 atoms, 4×4×4 k-mesh, 8×8×8 k-mesh for the density of states): 75 s on 16 vCPUs (Intel Xeon)."]}}